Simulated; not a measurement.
{"formula": "Ca2Mg3Si4", "space_group": "C2/m", "property": "Bader charges", "method": {"name": "r²SCAN, with Bader's analysis of the density", "program": "our DFT code", "known_error": "In our tests on over 100 crystals, our DFT code's and VASP's mean charges of an element differed by 0.01 e in the median, and by about 0.3 e at most, in perchlorates, where our DFT code's match a calculation with all the electrons."}, "notes": ["Sites are numbered by element in the order of the structure's list, and are given only where an element's atoms differ by 0.05 e or more.", "A Bader charge is not an oxidation state: in a salt it's usually smaller, and in an alloy it also counts how the atoms share the space.", "Our own script averages the atoms' charges, and gives any maximum of the density on a bond between two like atoms of a non-metal or metalloid to those atoms.", "Electrons between the atoms, as in an electride, count as an atom's unless the density has a maximum there."], "structure": {"cell": {"a": 12.008, "b": 4.371, "c": 14.75, "beta": 95.76}, "sites": [["Ca", "4i", 0.0492, 0, 0.3653], ["Ca", "4i", 0.1362, 0, 0.0943], ["Mg", "4i", 0.1267, 0, 0.8531], ["Mg", "4i", 0.2247, 0, 0.5696], ["Mg", "4i", 0.3245, 0, 0.2949], ["Si", "4i", 0.299, 0, 0.7516], ["Si", "4i", 0.4024, 0, 0.4729], ["Si", "4i", 0.427, 0, 0.0495], ["Si", "4i", 0.4938, 0, 0.7936]], "relaxed_in": "r²SCAN", "starting_structure": "a guess, made by putting other elements into another crystal's structure, and relaxing or resizing it with learned potentials"}, "values": {"mean_charges_e": {"Ca": 1.39, "Mg": 1.52, "Si": -1.83}, "charges_of_unlike_sites_e": {"Si1": -2.22, "Si2": -2.27, "Si3": -1.35, "Si4": -1.49}, "mean_basin_volumes_Å3": {"Ca": 15.2, "Mg": 7.0, "Si": 35.3}}, "ground_state": {"method": "r²SCAN", "program": "our DFT code", "energy_above_hull_meV_per_atom": 26, "magnetic_order": "none"}, "run_times": {"this_property": ["Our DFT code, r²SCAN single point with Bader charges (18 atoms, 240 k-points): 16 s on 16 vCPUs (AMD EPYC)."]}}